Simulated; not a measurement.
{"property": "ideal tensile strength", "host": "GeTe", "host_structure": "polar rhombohedral", "load": "tension along [1 0 -1 1]", "series": ["Ideal strengths of polar rhombohedral GeTe", "The ideal strength of polar rhombohedral crystals in tension along [1 0 -1 1]"], "definition": "The crystal is stretched along [1 0 -1 1], which is z, with its atoms and the other five stresses relaxed. The x axis is along [-1 2 -1 0]. The ideal strength is the first peak of the true stress against the engineering strain, along a path that keeps the cell's periodicity and the symmetry that the load leaves. It is an upper bound for a crystal with no defects, and real ones usually fail far below it.", "method": "r²SCAN, PBEsol and RPBE each relaxed the crystal and followed its own path, in VASP 6.6.1 (a patched build), in a cell of 2 atoms with 5,832 k-points and Gaussian smearing of 0.1 eV. All values are from plane waves to 600 eV and the PAW datasets Ge_d_GW and Te (but Te_GW in HSE06). Stresses were corrected for the basis's Pulay stress. An optimiser of ours relaxed whatever the load's symmetry leaves free, until what was left should change the stress by about 1% or 0.02 GPa, though a point, even the peak, can be some 6% high where the crystal is about to give way. The highest point was then nudged, within that symmetry, and relaxed again more tightly. A fall of under 2% or 0.03 GPa isn't counted as a peak. The peak is the highest calculated point, so its strain can be off by half a step, and its stress can be about 2% low. HSE06 is a single point at r²SCAN's peak, on 125 k-points. Its stress is the slope of its energy along that path, with r²SCAN's change to the finer mesh added, so it only estimates its own peak. The runs had no spin, and at the highest stress a start from parallel moments found no lower state. r²SCAN's path was tested near its highest stress, and further back if it was unstable there. The test took the phonons by finite displacements (Phonopy), at the 16 wavevectors of a supercell of 32 atoms with 36 k-points, and long waves in every direction from the elastic constants under that stress. It misses instabilities at other wavevectors, and any that has healed by that strain. Wavevectors are in the conventional cell's reciprocal vectors. Gaps are those on the k-mesh. There is no spin–orbit coupling, zero-point motion or temperature.", "known_errors": "On the cases calculated so far, the main method missed its check against published measurements, most of them taken from abstracts or at second hand: the limit in tension should be at least the strength of the best whiskers, nanowires and sheets, and was 2.4 times that at the median of 31 axes. But it was over 10% below in 5, mostly fcc metals along [1 1 0], whose measurements are themselves doubtful. Over all, the order was right in 84% of the pairs whose measurements differ by over 30%. In a sample of cases, a finer k-mesh with less smearing moved most peaks by under 1%, but several metals' by up to 7%. Where a curve pauses, the mesh can also decide whether that pause counts as the first peak, and so change the value severalfold. Single points in a second code, our DFT code, on the same structures gave most peak stresses within 2%, and all over 1 GPa within 6%. Where PBEsol's peak was estimated in the same way as HSE06's, as a test, it missed that functional's own by 1% at the median, but by over 10% in a few cases.", "doubts": ["Some of these results are doubtful; see the notes after them."], "peak_stress_GPa": {"r2SCAN": 1.69, "PBEsol": 3.37, "RPBE": 0.86, "HSE06": 1.92}, "agreement": "The methods span 2.51 GPa, or 128% of their mean size.", "strain_at_the_peak_percent": {"r2SCAN": 13.8, "PBEsol": 30.0, "RPBE": 8.8}, "how_the_path_ends": {"r2SCAN, PBEsol and RPBE": "The stress passes through a smooth peak."}, "earlier_instability": "In r²SCAN no tested phonon or long wave is clearly unstable at a strain of 12.5%, where the stress is 97% of its highest.", "peak_stress_over_modulus_under_this_load_r2SCAN": 0.057, "unstrained_crystal": {"space_group": "R3m (160)", "conventional_cell_to_which_the_indices_refer": {"r2SCAN": {"a_ang": 4.19, "c_ang": 11.051, "gamma": 120.0}, "PBEsol": {"a_ang": 4.164, "c_ang": 10.444, "gamma": 120.0}, "RPBE": {"a_ang": 4.261, "c_ang": 11.35, "gamma": 120.0}}, "modulus_under_this_load_from_the_elastic_constants_r2SCAN_GPa": 29.9, "the_same_from_a_parabola_through_the_path's_first_three_points_r2SCAN_GPa": 31.1, "structure_r2SCAN": {"cell_ang": [[0.0, 0.0, 4.407], [2.095, 3.033, 2.415], [-2.095, 3.033, 2.415]], "atoms_ang": ["Ge 0.000 1.407 2.143", "Te 0.000 4.659 7.094"]}}, "path_r2SCAN": {"columns": ["strain_percent", "stress_GPa", "energy_meV_per_atom", "volume_change_percent", "strain_along_x_percent", "strain_along_y_percent", "the_Ge–Te_bond_that_stretches_most_ang", "gap_eV"], "rows": ["0.0 | 0.0 | 0.0 | 0.0 | 0.0 | 0.0 | 3.297 | 0.59", "1.0 | 0.29 | 0.3 | 0.7 | -0.3 | 0.0 | 3.325 | 0.58", "2.5 | 0.66 | 1.5 | 1.6 | -0.8 | 0.0 | 3.368 | 0.55", "5.0 | 1.05 | 5.2 | 3.0 | -1.7 | -0.2 | 3.441 | 0.51", "7.5 | 1.3 | 10.3 | 4.3 | -2.6 | -0.3 | 3.513 | 0.49", "10.0 | 1.51 | 16.3 | 5.7 | -3.4 | -0.5 | 3.587 | 0.48", "12.5 | 1.63 | 22.9 | 7.6 | -4.0 | -0.4 | 3.669 | 0.44", "13.8 | 1.69 | 26.4 | 8.8 | -4.2 | -0.2 | 3.711 | 0.35", "15.0 | 1.66 | 29.9 | 9.9 | -4.3 | -0.1 | 3.753 | 0.28", "17.5 | 1.37 | 36.3 | 12.9 | -4.4 | 0.5 | 3.851 | 0.11"]}, "tests_of_stability_r2SCAN": {"columns": ["strain_percent", "lowest_phonon", "stiffness_of_the_softest_long_wave_GPa"], "rows": ["12.5 | 0.83 THz at q = (0.25, 0, 1) | 1.2"]}, "path_PBEsol_strain_percent_and_stress_GPa": "0.0 0.0; 1.0 0.47; 2.5 1.1; 5.0 1.89; 7.5 2.48; 10.0 2.88; 12.5 3.14; 15.0 3.25; 17.5 3.3; 20.0 3.32; 22.5 3.36; 25.0 3.36; 27.5 3.37; 30.0 3.37; 32.5 3.36; 35.0 3.35; 37.5 3.3", "path_RPBE_strain_percent_and_stress_GPa": "0.0 0.0; 1.0 0.19; 2.5 0.44; 5.0 0.67; 7.5 0.83; 8.8 0.86; 10.0 0.84; 12.5 0.78", "at_the_highest_stress_r2SCAN": {"space_group": "Cm (8)", "stresses_xx_yy_zz_yz_xz_xy_GPa_tension_positive": [0.02, -0.01, 1.69, 0.0, 0.0, 0.0], "bonds_in_the_cell_with_their_lengths_unstrained_and_here_ang": ["2 Ge–Te: 3.30 to 3.71", "1 Ge–Te: 2.82 to 2.88", "1 Ge–Te: 3.30 to 3.33", "2 Ge–Te: 2.82 to 2.77"], "structure": {"cell_ang": [[0.0, 0.0, 5.013], [2.008, 3.026, 2.866], [-2.008, 3.026, 2.866]], "atoms_ang": ["Ge 0.000 1.432 2.381", "Te 0.000 4.619 8.363"]}}, "gaps_there_on_HSE06's_mesh_eV": {"HSE06": 0.62, "r2SCAN": 0.44}, "notes_on_the_results": {"doubts": ["HSE06's estimate is rough, since on its coarser k-mesh the same estimate of r²SCAN's own stress is 25% off.", "The functionals peak at very different strains, so they may not fail in the same way."]}, "run_times": ["r²SCAN relaxation of the crystal, in VASP (2 atoms): 570 s on 16 vCPUs (AMD EPYC).", "r²SCAN relaxations along the path, in VASP, 4 runs (2 atoms): 626 to 1,743 s each on 16 vCPUs (AMD EPYC, Intel Xeon).", "r²SCAN single point at the peak, and a trial of moments, in VASP (2 atoms): 1,257 s on 16 vCPUs (AMD EPYC).", "HSE06 single point at the peak, in VASP (2 atoms): 406 s on 32 vCPUs (AMD EPYC).", "r²SCAN single point at the peak, in VASP (2 atoms): 22 s on 16 vCPUs (AMD EPYC).", "r²SCAN phonons and stiffness of the unstrained crystal, in VASP (32 atoms): 3,924 s on 32 vCPUs (AMD EPYC).", "r²SCAN phonons and stiffness of the strained crystal, in VASP (32 atoms): 5,381 s on 32 vCPUs (AMD EPYC).", "PBEsol relaxation of the crystal, in VASP (2 atoms): 159 s on 16 vCPUs (AMD EPYC).", "PBEsol relaxations along the path, in VASP, 3 runs (2 atoms): 225 to 1,352 s each on 16 vCPUs (AMD EPYC).", "RPBE relaxation of the crystal, in VASP (2 atoms): 196 s on 16 vCPUs (AMD EPYC).", "RPBE relaxations along the path, in VASP, 2 runs (2 atoms): 374 to 1,311 s each on 16 vCPUs (AMD EPYC, Intel Xeon)."]}